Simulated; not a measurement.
{"formula": "Ra3Cm2MoO9", "space_group": "P-3m1", "property": "magnetic ground state among collinear orders", "method": {"name": "r²SCAN", "program": "dft", "known_error": "On compounds of Ce, Yb and the actinides in our tests, it told rightly whether a magnet has a net moment or is an antiferromagnet in 29 of 41, and gave moments to 30 of 43 that have no magnetic order."}, "notes": ["The moments are spins alone, and a site's is that within a sphere whose radius is about 0.4 of its atom's shortest bond.", "The values with spin–orbit coupling rest on a further run, with no atom moved and the spins started along c. All the others leave it out.", "Nearly all the compounds of Cm and Ra from which the hull is built are copies of like elements' compounds, so a missing competing phase is likelier than usual.", "The gap in r²SCAN is typically 20 to 30% too narrow, by our tests.", "With spin–orbit coupling a gap in r²SCAN is usually too narrow, so it needn't be nearer the real one than the gap without."], "caution": "Some of these results are doubtful; see the notes after them.", "structure": {"cell": {"a": 6.201, "c": 7.566}, "sites": [["Ra", "1a", 0, 0, 0], ["Ra", "2d", "1/3", "2/3", 0.3241], ["Cm", "2d", "1/3", "2/3", 0.8257], ["Mo", "1b", 0, 0, 0.5], ["O", "3e", 0.5, 0, 0], ["O", "6i", 0.1477, 0.8523, 0.6462]], "relaxed_in": "r²SCAN", "starting_structure": "a guess, made by putting other elements into another crystal's structure, with its cell estimated from like compounds, by learned potentials and a fit to DFT's volumes"}, "values": {"magnetic_order": "antiferromagnetic", "kind_of_order_is_decided_in_this_method": true, "net_moment_μB_per_formula_unit": 0.0, "site_moments_μB": {"Cm": [6.17, -6.17]}, "with_spin_orbit": {"sizes_of_spin_moments_μB": {"Cm": 5.98}}, "without_it_on_the_same_k_points": {"sizes_of_spin_moments_μB": {"Cm": 6.17}}, "list_of_orders": [{"order": "the ground state's order (spins opposed in all of the Cm–Cm pairs at 4.45 Å and all at 6.09 Å)", "energy_meV_per_magnetic_atom": -1.2}, {"order": "spins opposed in 2/3 of the Cm–Cm pairs at 4.45 Å and 1/3 at 6.09 Å", "energy_meV_per_magnetic_atom": -0.8}, {"order": "spins opposed in all of the Cm–Cm pairs at 4.45 Å and none at 6.09 Å", "energy_meV_per_magnetic_atom": -0.8}, {"order": "spins opposed in 1/3 of the Cm–Cm pairs at 4.45 Å and 1/3 at 6.09 Å", "energy_meV_per_magnetic_atom": -0.6}, {"order": "parallel spins", "energy_meV_per_magnetic_atom": 0}]}, "ground_state": {"method": "r²SCAN", "program": "dft", "energy_above_hull_meV_per_atom": 0}, "notes_on_the_results": {"notes": ["By their coarse meshes of k-points, the list's energies can be several meV off.", "Spins are opposed in all of the Cm–Cm pairs at 4.45 Å and in all at 6.09 Å. The spins form alternating (001) layers, 2.6 to 4.9 Å apart. The pairs that O bridges at over 140° are Cm–O–Cm at 4.45 Å (180°), all opposed.", "This is the lowest state found from eight collinear starts. The list's distances and energies, per Cm, are from rougher runs with fewer k-points, on the structure relaxed from parallel spins. With the full k-points, and relaxed only where that promised a gain, this state lies 0.9 meV per Cm below parallel spins. Relaxing this order promised next to no gain, so its structure is the one to which the parallel start relaxed. The list leaves out further states, from −0.6 up."]}}